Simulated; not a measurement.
{"series": "Paramagnetic pairs with an interstitial F in wurtzite GaN, at the charge +1", "what_changes": "its partner (a small v is a vacancy)", "about": "These values are gathered from the members' own records, and the series may have further members that aren't given here. A pair of members is compared in the methods that have both. The methods disagree on it if two put it in opposite orders, each by more than any stated margin, and it's otherwise too close to tell if one is within that margin. Signs are counted likewise. A percentage is null where the mean size is within the margin. Agreement between methods doesn't show that they're right.", "quantities": [{"quantity": "the principal hyperfine coupling of ⁶⁹Ga, for the shell and along the axis where it's largest in HSE06, in MHz", "methods_and_checks": ["These are calculated by DFT in VASP, in HSE06, a dielectric-dependent PBE0, r²SCAN and PBEsol, all at HSE06's static structure, with no spin–orbit coupling. Even in the hybrids, a small isotropic part can be off by tens of per cent or more for that reason, as each record's tests on radicals show. Each cell has one k-point. For the same spin density a coupling goes as 1/S. Against measured couplings, HSE06's median error in size was 7% for nuclei other than transition-metal guests' own, which passed our check, and 39% for those, which missed it: d³ and d⁵ ions were too small, and the d⁷ and d⁸ ions of Co, Ni and Cu too large."], "members": [{"member": "Ge_Ga, S = 1/2", "note": "never the lowest charge", "HSE06": -108.0, "DD-PBE0": -104.0, "r²SCAN": -110.0, "PBEsol": -93.4}, {"member": "H_i, S = 1/2", "note": "perhaps not the lowest state", "HSE06": -92.9, "DD-PBE0": -87.7, "r²SCAN": -91.6, "PBEsol": -74.2}, {"member": "Mn_Ga, S = 1", "note": "has opposed spins", "HSE06": 38.3, "DD-PBE0": 33.2, "r²SCAN": 32.8, "PBEsol": 24.6}, {"member": "O_N, S = 1/2", "note": "never the lowest charge", "HSE06": -109.0, "DD-PBE0": -105.0, "r²SCAN": -111.0, "PBEsol": -94.0}, {"member": "Sn_Ga, S = 1/2", "HSE06": -110.0, "DD-PBE0": -105.0, "r²SCAN": -112.0, "PBEsol": -94.1}, {"member": "v_Ga, S = 3/2", "note": "another state is close", "HSE06": -35.7, "DD-PBE0": -34.5, "r²SCAN": -36.9, "PBEsol": -32.6}], "agreement": {"margin": 1.0, "all methods": {"on_each_member's_sign": {"agree": 6, "disagree": 0}, "on_each_pair's_order": {"agree": 12, "disagree": 0, "too_close_to_tell": 3}}, "DD-PBE0 against HSE06": {"on_each_member's_sign": {"agree": 6, "disagree": 0}, "on_each_pair's_order": {"agree": 12, "disagree": 0, "too_close_to_tell": 3}, "mean_difference": 2.38, "mean_absolute_difference_as_percent_of_the_mean_size": 5.0, "mean_absolute_difference_in_changes_between_members_as_percent_of_their_mean_size": 6.4}, "r²SCAN against HSE06": {"on_each_member's_sign": {"agree": 6, "disagree": 0}, "on_each_pair's_order": {"agree": 13, "disagree": 0, "too_close_to_tell": 2}, "mean_difference": -1.9, "mean_absolute_difference_as_percent_of_the_mean_size": 2.8, "mean_absolute_difference_in_changes_between_members_as_percent_of_their_mean_size": 3.7}, "PBEsol against HSE06": {"on_each_member's_sign": {"agree": 6, "disagree": 0}, "on_each_pair's_order": {"agree": 12, "disagree": 0, "too_close_to_tell": 3}, "mean_difference": 8.93, "mean_absolute_difference_as_percent_of_the_mean_size": 16.4, "mean_absolute_difference_in_changes_between_members_as_percent_of_their_mean_size": 20.6}}}, {"quantity": "the principal hyperfine coupling of ¹⁴N, for the shell and along the axis where it's largest in HSE06, in MHz", "methods_and_checks": ["These are calculated by DFT in VASP, in HSE06, a dielectric-dependent PBE0, r²SCAN and PBEsol, all at HSE06's static structure, with no spin–orbit coupling. Even in the hybrids, a small isotropic part can be off by tens of per cent or more for that reason, as each record's tests on radicals show. Each cell has one k-point. For the same spin density a coupling goes as 1/S. Against measured couplings, HSE06's median error in size was 7% for nuclei other than transition-metal guests' own, which passed our check, and 39% for those, which missed it: d³ and d⁵ ions were too small, and the d⁷ and d⁸ ions of Co, Ni and Cu too large."], "members": [{"member": "Ge_Ga, S = 1/2", "note": "never the lowest charge", "HSE06": 110.0, "DD-PBE0": 106.0, "r²SCAN": 136.0, "PBEsol": 92.3}, {"member": "H_i, S = 1/2", "note": "perhaps not the lowest state", "HSE06": 118.0, "DD-PBE0": 114.0, "r²SCAN": 142.0, "PBEsol": 95.7}, {"member": "Mn_Ga, S = 1", "note": "has opposed spins", "HSE06": -15.1, "DD-PBE0": -11.4, "r²SCAN": -8.89, "PBEsol": -4.94}, {"member": "O_N, S = 1/2", "note": "never the lowest charge", "HSE06": 111.0, "DD-PBE0": 107.0, "r²SCAN": 136.0, "PBEsol": 92.4}, {"member": "Sn_Ga, S = 1/2", "HSE06": 110.0, "DD-PBE0": 107.0, "r²SCAN": 136.0, "PBEsol": 92.0}, {"member": "v_Ga, S = 3/2", "note": "another state is close", "HSE06": 38.6, "DD-PBE0": 37.3, "r²SCAN": 47.1, "PBEsol": 31.4}], "agreement": {"margin": 1.0, "all methods": {"on_each_member's_sign": {"agree": 6, "disagree": 0}, "on_each_pair's_order": {"agree": 12, "disagree": 0, "too_close_to_tell": 3}}, "DD-PBE0 against HSE06": {"on_each_member's_sign": {"agree": 6, "disagree": 0}, "on_each_pair's_order": {"agree": 12, "disagree": 0, "too_close_to_tell": 3}, "mean_difference": -2.1, "mean_absolute_difference_as_percent_of_the_mean_size": 4.0, "mean_absolute_difference_in_changes_between_members_as_percent_of_their_mean_size": 5.4}, "r²SCAN against HSE06": {"on_each_member's_sign": {"agree": 6, "disagree": 0}, "on_each_pair's_order": {"agree": 12, "disagree": 0, "too_close_to_tell": 3}, "mean_difference": 19.3, "mean_absolute_difference_as_percent_of_the_mean_size": 23.0, "mean_absolute_difference_in_changes_between_members_as_percent_of_their_mean_size": 17.3}, "PBEsol against HSE06": {"on_each_member's_sign": {"agree": 6, "disagree": 0}, "on_each_pair's_order": {"agree": 12, "disagree": 0, "too_close_to_tell": 3}, "mean_difference": -12.3, "mean_absolute_difference_as_percent_of_the_mean_size": 18.7, "mean_absolute_difference_in_changes_between_members_as_percent_of_their_mean_size": 22.3}}}]}